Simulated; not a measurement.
{"formula": "Rh2In9", "space_group": "P2_1/c", "property": "Bader charges", "method": {"name": "r²SCAN, with Bader's analysis of the density", "program": "our DFT code", "known_error": "In our tests on over 100 crystals, our DFT code's and VASP's mean charges of an element differed by 0.01 e in the median, and by about 0.3 e at most, in perchlorates, where our DFT code's match a calculation with all the electrons."}, "notes": ["Sites are numbered by element in the order of the structure's list, and are given only where an element's atoms differ by 0.05 e or more.", "A Bader charge is not an oxidation state: in a salt it's usually smaller, and in an alloy it also counts how the atoms share the space.", "Our own script averages the atoms' charges, and gives any maximum of the density on a bond between two like atoms of a non-metal or metalloid to those atoms.", "Electrons between the atoms, as in an electride, count as an atom's unless the density has a maximum there."], "structure": {"cell": {"a": 7.03, "b": 7.049, "c": 9.746, "beta": 93.12}, "sites": [["Rh", "4e", 0.2607, 0.1241, 0.8332], ["In", "2a", 0, 0, 0], ["In", "4e", 0.0902, 0.7081, 0.2283], ["In", "4e", 0.2103, 0.1164, 0.5469], ["In", "4e", 0.3938, 0.6937, 0.4961], ["In", "4e", 0.4063, 0.0239, 0.2711]], "relaxed_in": "r²SCAN", "starting_structure": "a guess, made by putting other elements into another crystal's structure, and relaxing or resizing it with learned potentials"}, "values": {"mean_charges_e": {"Rh": -0.94, "In": 0.21}, "charges_of_unlike_sites_e": {"In1": 0.29, "In2": 0.25, "In3": 0.18, "In4": 0.12, "In5": 0.24}, "mean_basin_volumes_Å3": {"Rh": 20.5, "In": 22.2}}, "ground_state": {"method": "r²SCAN", "program": "our DFT code", "energy_above_hull_meV_per_atom": 4, "magnetic_order": "none"}, "run_times": {"this_property": ["Our DFT code, r²SCAN single point with Bader charges (22 atoms, 200 k-points): 30 s on 16 vCPUs (AMD EPYC)."]}}